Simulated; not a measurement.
{"formula": "SrLa3V4O16", "space_group": "P-4m2", "property": "plasma frequency and Fermi velocity", "method": {"name": "r²SCAN", "program": "The DFT code and BoltzTraP2 26.3.1", "known_error": "In our tests on 28 metals, its plasma frequencies missed the measured ones by 13% in the median and were mostly too high, most of all in the magnets Fe and FeSn, at 1.7 and 2.6 times the measured."}, "notes": ["BoltzTraP2 interpolated the bands from 164 irreducible k-points. The sums over the Fermi surface are at 300 K, without spin–orbit coupling. The plasma frequency is Drude's, unscreened. All electrons are taken to have one mean free path λ, which isn't calculated. Correlations that make electrons heavier are left out.", "These are the figures of the magnetic order that is given, and can change much with that order.", "The remaining notes are on the crystal's structure and ground state.", "Without a U, r²SCAN can turn an insulating oxide or halide with moments into a metal.", "r²SCAN can give a metal moments that are too large, or that the real one lacks, and can choose the wrong order."], "caution": "The crystal's structure or ground state is in some doubt; see the notes after the results.", "structure": {"cell": {"a": 7.488, "c": 6.569}, "sites": [["Sr", "1a", 0, 0, 0], ["La", "1c", 0.5, 0.5, 0.5], ["La", "2g", 0, 0.5, 0.2433], ["V", "1b", 0.5, 0.5, 0], ["V", "1d", 0, 0, 0.5], ["V", "2g", 0, 0.5, 0.7439], ["O", "4j", 0.1808, 0, 0.6589], ["O", "4j", 0.3257, 0, 0.0909], ["O", "4k", 0.1778, 0.5, 0.5774], ["O", "4k", 0.3234, 0.5, 0.1651]], "relaxed_in": "r²SCAN", "starting_structure": "a guess, made by putting other elements into another crystal's structure, and relaxing or resizing it with learned potentials"}, "values": {"plasma_frequency_eV": 0.83, "rms_fermi_velocity_1e5_m_per_s": 1.01, "resistivity_times_mean_free_path_1e-16_ohm_m2": 76.8, "lowest_plasma_frequency_eV": 0.73, "highest_plasma_frequency_eV": 0.88, "resistivity_times_mean_free_path_along_best_axis_1e-16_ohm_m2": 70.0, "resistivity_times_mean_free_path_along_worst_axis_1e-16_ohm_m2": 95.4, "spin_polarisation_of_current_percent": -99}, "ground_state": {"method": "r²SCAN", "program": "dft", "energy_above_hull_meV_per_atom": 65, "magnetic_order": "ferromagnetic", "kind_of_order_is_decided_in_this_method": false}, "notes_on_the_results": {"notes": ["The plasma frequency is 0.88 eV in the ab plane and 0.73 along c, with a root mean square of 0.83.", "The resistivity times λ is 70.0 × 10⁻¹⁶ Ω m² in the ab plane and 95.4 along c, with a harmonic mean of 76.8.", "The mean plasma frequency is 0.05 eV for the majority spin and 0.83 eV for the minority spin, which add in squares. In these sums the two spins have 0.00 and 0.40 states per eV and atom. With one relaxation time, the current's spin polarisation is 99%, in favour of the minority spin.", "The remaining notes are on the crystal's structure and ground state.", "The magnetic order is undecided, since a rougher run with opposed spins, which are slight within the atomic spheres, ended near or below parallel spins and wasn't followed up.", "The ground state's Fermi level lies about 0.1 eV below a gap of about 3.4 eV, with 1 hole between them for every 24 atoms. A functional without exact exchange, or a high symmetry, can spread out a carrier that the real crystal traps."]}, "run_times": {"this_property": ["r²SCAN single point with band energies, 5 runs (24 atoms, 250 k-points, spin-polarised): from 33 s (bands at 30 k-points) to 3.2 min (bands at 320 k-points) on 16 vCPUs (AMD EPYC), summing to 8.7 min.", "BoltzTraP2, band interpolation and Boltzmann transport, 3 runs (24 atoms, 15 bands): from 3 s (30 irreducible k-points) to 3 s (164 irreducible k-points) on 4 vCPUs (AMD EPYC), summing to 9 s.", "Together these used 2.3 vCPU-hours."]}}